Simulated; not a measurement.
{"property": "ideal shear strength", "host": "V2AlC", "host_structure": "MAX-phase", "load": "shear on (0 0 0 1) along [1 -1 0 0]", "series": ["Ideal strengths of MAX-phase V2AlC", "The ideal strength of MAX-phase crystals in shear on (0 0 0 1) along [1 -1 0 0]"], "definition": "The crystal's (0 0 0 1) planes, whose normal is z, are sheared evenly towards [1 -1 0 0], which is x, with its atoms and the other five stresses relaxed. The ideal strength is the first peak of the true stress against the engineering strain, along a path that keeps the cell's periodicity and the symmetry that the load leaves. It is an upper bound for a crystal with no defects, and real ones usually fail far below it.", "method": "r²SCAN, PBEsol and RPBE each relaxed the crystal and followed its own path, in VASP 6.6.1 (a patched build), in a cell of 8 atoms with 1,500 k-points and Methfessel–Paxton smearing of 0.2 eV. All values are from plane waves to 600 eV and the PAW datasets V_sv_GW, Al and C_GW_new. Stresses were corrected for the basis's Pulay stress. An optimiser of ours relaxed whatever the load's symmetry leaves free, until what was left should change the stress by about 1% or 0.02 GPa, though a point, even the peak, can be some 6% high where the crystal is about to give way. The highest point was then nudged, within that symmetry, and relaxed again more tightly. A fall of under 2% or 0.12 GPa isn't counted as a peak. The peak is the highest calculated point, so its strain can be off by half a step, and its stress can be about 2% low. The runs had no spin, and at the highest stress a start from parallel moments found no lower state. r²SCAN's path was tested near its highest stress, and further back if it was unstable there. The test took the phonons by finite displacements (Phonopy), at the 2 wavevectors of a supercell of 16 atoms with 567 k-points, and long waves in every direction from the elastic constants under that stress. It misses instabilities at other wavevectors, and any that has healed by that strain. Wavevectors are in the conventional cell's reciprocal vectors. There is no spin–orbit coupling, zero-point motion or temperature.", "known_errors": "On the cases calculated so far, the main method missed its check against published measurements, most of them taken from abstracts or at second hand: a crystal's lowest limit in shear differed from the stress at an indenter's first pop-in by 38% (1.9 GPa) at the median of 22 crystals, and was the higher in 12, and the order was right in 83% of the pairs whose measurements differ by over 30%. In a sample of cases, a finer k-mesh with less smearing moved most peaks by under 1%, but several metals' by up to 7%. Where a curve pauses, the mesh can also decide whether that pause counts as the first peak, and so change the value severalfold. Single points in a second code, our DFT code, on the same structures gave most peak stresses within 2%, and all over 1 GPa within 6%. A metal's first slope is less certain than its peak. ", "peak_stress_GPa": {"r2SCAN": 14.5, "PBEsol": 13.9, "RPBE": 12.5}, "agreement": "The methods span 2 GPa, or 15% of their mean size.", "strain_at_the_peak_percent": {"r2SCAN": 12.2, "PBEsol": 11.8, "RPBE": 11.8}, "how_the_path_ends": {"r2SCAN, PBEsol and RPBE": "The stress passes through a smooth peak."}, "earlier_instability": "In r²SCAN no tested phonon or long wave is clearly unstable at a strain of 12.2%, where the stress is 100% of its highest.", "peak_stress_over_modulus_under_this_load_r2SCAN": 0.091, "unstrained_crystal": {"space_group": "P6_3/mmc (194)", "conventional_cell_to_which_the_indices_refer": {"r2SCAN": {"a_ang": 2.885, "c_ang": 13.115, "gamma": 120.0}, "PBEsol": {"a_ang": 2.879, "c_ang": 13.03, "gamma": 120.0}, "RPBE": {"a_ang": 2.922, "c_ang": 13.225, "gamma": 120.0}}, "modulus_under_this_load_from_the_elastic_constants_r2SCAN_GPa": 160, "the_same_from_a_parabola_through_the_path's_first_three_points_r2SCAN_GPa": 161, "structure_r2SCAN": {"cell_ang": [[2.498, 1.442, 0.0], [-2.498, 1.442, 0.0], [0.0, 0.0, 13.115]], "atoms_ang": ["V -0.833 1.442 7.682", "V 0.833 1.442 1.125", "V 0.833 1.442 5.433", "V -0.833 1.442 11.990", "Al -0.833 1.442 3.279", "Al 0.833 1.442 9.836", "C 0.000 0.000 0.000", "C 0.000 0.000 6.557"]}}, "path_r2SCAN": {"columns": ["strain_percent", "stress_GPa", "energy_meV_per_atom", "volume_change_percent", "strain_along_z_percent", "the_V–Al_bond_that_stretches_most_ang"], "rows": ["0.0 | 0.0 | 0.0 | 0.0 | 0.0 | 2.723", "1.4 | 2.24 | 1.1 | 0.0 | 0.0 | 2.747", "3.5 | 5.5 | 7.2 | 0.1 | 0.1 | 2.789", "7.0 | 10.4 | 27.9 | 0.4 | 0.6 | 2.875", "8.8 | 12.3 | 42.6 | 0.6 | 0.9 | 2.935", "10.5 | 13.8 | 59.6 | 0.9 | 1.3 | 3.002", "12.2 | 14.5 | 78.0 | 1.2 | 1.6 | 3.092", "13.1 | 14.3 | 87.4 | 1.4 | 1.8 | 3.15", "14.0 | 13.2 | 96.2 | 1.6 | 2.0 | 3.228"]}, "tests_of_stability_r2SCAN": {"columns": ["strain_percent", "lowest_phonon", "stiffness_of_the_softest_long_wave_GPa"], "rows": ["12.2 | 0.18i THz at q = (0, 0, 0.5) | 2.1"]}, "path_PBEsol_strain_percent_and_stress_GPa": "0.0 0.0; 1.4 2.23; 3.5 5.49; 7.0 10.3; 8.8 12.1; 10.5 13.5; 11.8 13.9; 12.2 13.9; 12.7 13.7; 13.1 13.3; 14.0 11.9", "path_RPBE_strain_percent_and_stress_GPa": "0.0 0.0; 1.4 2.01; 3.5 4.93; 7.0 9.24; 8.8 10.9; 10.5 12.1; 11.8 12.5; 12.2 12.4; 12.7 12.3; 13.1 12.0; 14.0 10.7", "at_the_highest_stress_r2SCAN": {"space_group": "C2/m (12)", "stresses_xx_yy_zz_yz_xz_xy_GPa_tension_positive": [0.01, -0.02, -0.02, 0.0, 14.5, 0.0], "bonds_in_the_cell_with_their_lengths_unstrained_and_here_ang": ["2 V–Al: 2.72 to 3.09", "4 V–Al: 2.72 to 2.81", "2 V–C: 2.01 to 2.05", "4 V–C: 2.01 to 2.03", "2 Al–Al: 2.88 to 2.89", "4 Al–Al: 2.88 to 2.87", "4 V–C: 2.01 to 1.99", "4 V–Al: 2.72 to 2.67", "2 V–C: 2.01 to 1.96", "2 V–Al: 2.72 to 2.63"], "structure": {"cell_ang": [[2.485, 1.444, 0.0], [-2.485, 1.444, 0.0], [1.607, 0.0, 13.326]], "atoms_ang": ["V 0.034 1.444 7.791", "V 0.880 1.444 1.129", "V 1.573 1.444 5.535", "V 0.726 1.444 12.197", "Al -0.580 1.444 3.316", "Al 2.186 1.444 10.010", "C 0.000 0.000 0.000", "C 0.803 0.000 6.663"]}}, "run_times": ["r²SCAN relaxation of the crystal, in VASP (8 atoms): 649 s on 32 vCPUs (AMD EPYC).", "r²SCAN relaxations along the path, in VASP, 4 runs (8 atoms): 528 to 1,388 s each on 32 vCPUs (AMD EPYC).", "r²SCAN single point at the peak, and a trial of moments, in VASP (8 atoms): 905 s on 32 vCPUs (AMD EPYC).", "r²SCAN phonons and stiffness of the unstrained crystal, in VASP (32 atoms): 9,220 s on 32 vCPUs (AMD EPYC).", "r²SCAN phonons and stiffness of the strained crystal, in VASP (16 atoms): 17,018 s on 32 vCPUs (AMD EPYC).", "PBEsol relaxation of the crystal, in VASP (8 atoms): 144 s on 32 vCPUs (AMD EPYC).", "PBEsol relaxations along the path, in VASP, 2 runs (8 atoms): 727 to 1,204 s each on 32 vCPUs (AMD EPYC, Intel Xeon).", "RPBE relaxation of the crystal, in VASP (8 atoms): 146 s on 32 vCPUs (AMD EPYC).", "RPBE relaxations along the path, in VASP, 2 runs (8 atoms): 865 to 1,232 s each on 32 vCPUs (AMD EPYC, Intel Xeon)."]}